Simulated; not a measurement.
{"formula": "V2Te", "space_group": "P4/nmm", "property": "magnetocrystalline anisotropy and orbital moments", "method": {"name": "r²SCAN with spin–orbit coupling, in the projected form, by second variation, summed by tetrahedra", "program": "dft", "known_error": "On 20 ferromagnetic metals in our tests, given their measured structures and orders, it had the measured easy direction for 16 and the anisotropy constant within a factor of two for 10, but another order can reverse its sign. r²SCAN has no unique form for spins that can tilt. On 60 random magnets with small cells, in the DFT code but with smearing, older PAW data and coarser k-meshes, the spin–orbit part in its multicollinear form, which we trust less, differed from the projected form's by a median of 21%, and had the other sign for 6. In the projected form, second variation came within 10% of self-consistent runs for 56 of the 58 of those that had both."}, "notes": ["In the calculated order, spins are opposed in all of the V1–V2 pairs at 2.64 Å and in none of the V1–V1 pairs at 2.69 Å. An element's sites are numbered as they come in the structure. The real crystal's pattern can be another.", "The anisotropy is for 0 K, and includes the dipolar energy. We haven't tested the orbital moments against measurements.", "The remaining notes are on the crystal's structure and ground state.", "r²SCAN+rVV10 can give a metal moments that are too large, or that the real one lacks, and can choose the wrong order."], "caution": "The crystal's structure or ground state is in some doubt; see the notes after the results.", "structure": {"origin_choice": 2, "cell": {"a": 3.237, "c": 10.495}, "sites": [["V", "2c", 0.25, 0.25, 0.0676], ["V", "2c", 0.25, 0.25, 0.8073], ["Te", "2c", 0.25, 0.25, 0.3388]], "relaxed_in": "r²SCAN+rVV10", "starting_structure": "a guess, made by putting other elements into a structure that a learned potential had relaxed, and scaling its cell"}, "values": {"anisotropy_constant_MJ_per_m3": -1.13, "anisotropy_energy_meV_per_magnetic_atom": -0.19, "easy_plane_at_right_angles_to": "c", "direction_is_clear_of_the_k_point_error": true, "orbital_moments_μB": {"spins along c": {"V1": -0.016, "V2": 0.005, "Te": 0.005}, "spins along a": {"V1": -0.004, "V2": 0.0, "Te": 0.002}}}, "ground_state": {"method": "r²SCAN+rVV10", "program": "dft", "energy_above_hull_meV_per_atom": 221, "magnetic_order": "antiferromagnetic", "kind_of_order_is_decided_in_this_method": false}, "notes_on_the_results": {"notes": ["Spin–orbit coupling is added to the collinear state by second variation. In r²SCAN the spin moments within atomic spheres are V1 ±0.54, V2 ±0.96, Te ±0.07 μB.", "The spins lie in the plane at right angles to c. Along c they cost 0.194 meV per magnetic atom more, so K = −1.13 MJ/m³, to within about 0.21 from the k-points and how they are summed.", "In meV per magnetic atom, the energy along a less that along c is made of −0.260 from spin–orbit coupling in second variation with smearing, +0.071 from removing the smearing and −0.005 from the dipolar fields between the atoms (without a sample's shape). Half the change in each element's spin–orbit energy is V +0.005, Te −0.262. That splits what two elements cause together equally between them, and would add up to the first part if second order were exact.", "Orbital moments are means over a site's atoms, projected on orthogonalised (Löwdin) atomic orbitals, in second variation, and positive where parallel to the atom's spin.", "The dipolar part is summed over the spin density of the run without spin–orbit coupling. It leaves out each atom's field on itself, taking an atom to be all the points that lie nearest to it.", "In its projected form, r²SCAN sees the spin density only along the direction that is being tested, so a tilt of the spins away from that direction has no exchange field.", "The finest k-mesh has 5,292 points. The directions' energies are summed on it by tetrahedra, which have no smearing but converge more slowly with the k-mesh. The density, the spin and orbital moments and the elements' shares have a Gaussian smearing of 0.1 eV. The PAW data and the cutoff, of 429 eV, are the defaults of the DFT code.", "The remaining notes are on the crystal's structure and ground state.", "The magnetic order is undecided, since the lowest states are too close to rank with confidence."]}, "run_times": {"this_property": ["r²SCAN single point (12 atoms, 196 k-points, spin-polarised): 39 s on 4 vCPUs (Intel Xeon).", "NumPy and SciPy, dipolar sum over the spin density: 10 s on 4 vCPUs (Intel Xeon).", "r²SCAN single point with force-theorem magnetic anisotropy, continued from the converged state, 3 runs (12 atoms, 196 k-points, spin-polarised): from 2.7 min to 17 min (5,292-point k-mesh for the non-self-consistent bands) on 4 vCPUs (Intel Xeon), summing to 29 min.", "Together these used 2.0 vCPU-hours."]}}